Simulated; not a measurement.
{"material": "I-42m Cu₂HgSiTe₄(001) on Pnma Sb₂Se₃(100)", "family": "junctions of semiconductors and insulators", "design": {"substrate": "Sb2Se3", "film": "Cu2HgSiTe4", "fit": 1}, "method": "One abrupt interface between two stoichiometric slabs in vacuum, at 0 K, with the film strained to the substrate. Indices are on the axes of each space group's standard setting. Each crystal was relaxed beforehand in r²SCAN+rVV10 in VASP. The learned potential PET-MAD ranked its faces and endings, and with D3 chose the arrangement, and but for magnetic metals and some other magnets set the film's thinning and inner displacements and each slab's far face, which DFT holds as they are. r²SCAN+rVV10 in our DFT code (PAW, 480 eV, dipole correction) relaxed up to 6 Å on each side of the interface, and the same atoms of each slab alone, for up to three pairs of endings. The values are those of the pair with the highest work of separation less the cost of its two cuts, which is the potential's less what the bare slabs gain in DFT. Band edges are those of the unstrained bulk crystals in HSE06, plus any spin–orbit shift from r²SCAN in VASP, lined up by the atoms' potentials in each slab's middle, and followed to the interface along any field there.", "check_against_measurements": {"summary": "The valence offsets were compared with published measurements on 103 pairs, whatever face was measured, and the conduction offsets on 40, many of them derived from measured gaps. They were 0.91 and 0.93 eV off (root mean square). Half of the valence offsets were within 0.38 eV, but 19 missed by over 1 eV, and the worst by 3.9 eV. Sorted afterwards, those with a face that is said to be made neutral by a partly filled plane, or with a warning of a field, did no better than predicting no change, and those with a gap of over 6 eV were about 1.2 eV off. The work and the dipole are unchecked. About a fifth of the library was added after this comparison: most of its magnets, ordered alloys and semimetals, every crystal of over 24 atoms, and those with Pr, Nd or a noble gas.", "properties": {"valence offset": {"bar": "missed, with a mean error in a change of 0.92 eV, against a bar of 0.35 and 1.76 for predicting no change", "least_change_taken_as_resolved": "0.95 eV"}, "conduction offset": {"bar": "missed, with a mean error in a change of 0.70 eV, against a bar of 0.35 and 1.42 for predicting no change", "least_change_taken_as_resolved": "0.95 eV"}}}, "warnings": ["Spin–orbit coupling may close or invert Cu₂HgSiTe₄'s gap, which these edges don't allow for, so they may be out by a few tenths of an eV.", "Nothing tests how far the two crystals would react in time, or whether this interface could be grown. Other faces, endings or oxygen contents can give very different values."], "caution": "Some of these results are doubtful; see the notes after them.", "substrate": {"formula": "Sb2Se3", "space_group": "Pnma", "lattice_lengths_A": [11.993, 3.991, 11.636], "face": "(100)", "cells_in_the_ending": 1, "outer_planes_before_relaxing": "Se, SbSe at 0.9 Å, SbSe at 2.0 Å, SbSe at 3.0 Å", "on_the_relaxed_bare_face": "each element's outermost atom lies at a depth of 0.0 Å for Se and 0.9 Å for Sb", "hse06_gap_eV": 1.34, "r2scan_rvv10_gap_without_spin_orbit_coupling_eV": 1.12, "spin_orbit_coupling_included": true, "bare_ionisation_energy_eV": 5.47, "bare_electron_affinity_eV": 4.13}, "film": {"formula": "Cu2HgSiTe4", "space_group": "I-42m", "lattice_lengths_A": [6.121, 6.121, 11.793], "face": "(001)", "cells_in_the_ending": 1, "outer_planes_before_relaxing": "Cu, Te₂ at 1.4 Å, HgSi at 2.9 Å (the cut goes through a plane of Cu₂, and leaves it partly filled, with Cu)", "on_the_relaxed_bare_face": "each element's outermost atom lies at a depth of 0.0 Å for Te, 0.0 Å for Cu, 1.6 Å for Hg and 1.7 Å for Si", "note": "The lattice lengths are the unstrained crystal's, and the bare levels the strained film's.", "hse06_gap_eV": 0.69, "r2scan_rvv10_gap_without_spin_orbit_coupling_eV": 0.3, "spin_orbit_coupling_included": true, "bare_ionisation_energy_eV": 4.72, "bare_electron_affinity_eV": 4.03}, "fit": "4 cells of Cu₂HgSiTe₄(001) on 3 of Sb₂Se₃(100), with [100] along [001], in 139.3 Å² and 248 atoms; the film is strained by −2.2% and −5.0% in the plane and +4.8% along its normal", "values": {"valence_offset_eV": 1.01, "conduction_offset_eV": 0.36, "work_of_separation_J_per_m2": 0.3, "shortest_distance_across_A": 2.39, "interface_dipole_eV": 0.26, "alignment": "staggered (type II), with the lower conduction edge in Sb₂Se₃ and the higher valence edge in Cu₂HgSiTe₄"}, "standard_errors": {}, "definitions": {"valence_offset_eV": "The film's valence edge less the substrate's.", "conduction_offset_eV": "The film's conduction edge less the substrate's.", "work_of_separation_J_per_m2": "The energy to part the interface into two relaxed slabs, with the film still strained.", "shortest_distance_across_A": "The shortest distance between an atom of the substrate and one of the film.", "interface_dipole_eV": "How far joining raises the film's levels against the substrate's, from where a common vacuum level puts them."}, "search": ["the learned potential PET-MAD, with D3's dispersion, relaxed 32 placings, and has a work of separation of 0.34 J/m² for this one", "Sb₂Se₃ ends, before relaxing and in one cell of its face, in Se, SbSe at 0.9 Å, SbSe at 2.0 Å, SbSe at 3.0 Å", "Cu₂HgSiTe₄ ends, before relaxing and in one cell of its face, in Cu, Te₂ at 1.4 Å, HgSi at 2.9 Å (the cut goes through a plane of Cu₂, and leaves it partly filled, with Cu)"], "other_endings": [], "bonding": "shortest distance across 2.39 Å (Cu–Se, the film's atom first); contacts within 1.17 times their covalent radii and 0.7 Å of both atoms' shortest: Cu–Se 2.2 per nm² at 2.39–2.45 Å, Cu–Sb 0.7 per nm² at 3.09 Å", "structure": {"cell_A": [[0.0, 11.636, 0.0], [-11.974, 0.0, 0.0], [0.0, 0.0, 61.44]], "symbols": "Se Sb Se Se Sb Sb Se Se Sb Se Se Sb Se Se Sb Sb Se Se Sb Se Se Sb Se Se Sb Sb Se Se Sb Se Se Sb Se Se Sb Sb Se Se Sb Se Se Sb Se Se Sb Sb Se Se Sb Se Se Sb Se Se Sb Sb Se Se Sb Se Se Sb Se Se Sb Sb Se Se Sb Se Se Sb Se Se Sb Sb Se Se Sb Se Se Sb Se Se Sb Sb Se Se Sb Se Se Sb Se Se Sb Sb Se Se Sb Se Se Sb Se Se Sb Sb Se Se Sb Se Se Sb Se Se Sb Sb Se Se Sb Se Cu Te Te Hg Si Te Te Cu Cu Te Te Hg Si Te Te Cu Cu Te Te Hg Si Te Te Cu Cu Te Te Hg Si Te Te Cu Cu Te Te Hg Si Te Te Cu Cu Te Te Hg Si Te Te Cu Cu Te Te Hg Si Te Te Cu Cu Te Te Hg Si Te Te Cu Cu Te Te Hg Si Te Te Cu Cu Te Te Hg Si Te Te Cu Cu Te Te Hg Si Te Te Cu Cu Te Te Hg Si Te Te Cu Cu Te Te Hg Si Te Te Cu Cu Te Te Hg Si Te Te Cu Cu Te Te Hg Si Te Te Cu Cu Te Te Hg Si Te Te Cu", "substrate_atoms": 120, "positions_from_the_learned_potential_A": [[-6.99, 2.22, 6.9], [-5.0, 0.53, 7.78], [-5.0, 5.28, 7.72], [-6.99, 10.08, 8.9], [-6.99, 4.04, 8.97], [-4.99, 7.88, 9.88], [-4.99, 1.49, 10.15], [-6.99, 6.42, 10.99], [-6.99, 11.21, 11.23], [-4.99, 9.39, 12.05], [-6.99, 3.57, 13.01], [-4.99, 5.38, 13.79], [-4.99, 0.63, 14.0], [-6.99, 7.3, 14.89], [-6.99, 2.0, 15.17], [-4.99, 9.64, 15.89], [-4.99, 4.33, 16.17], [-6.99, 11.0, 17.06], [-6.99, 6.26, 17.27], [-4.99, 8.07, 18.05], [-6.99, 2.25, 19.01], [-4.99, 0.44, 19.78], [-4.99, 5.18, 20.0], [-6.99, 10.15, 20.89], [-6.99, 3.82, 21.17], [-4.99, 7.81, 21.89], [-4.99, 1.49, 22.17], [-6.99, 6.45, 23.06], [-6.99, 11.2, 23.27], [-4.99, 9.39, 24.05], [-6.9, 3.59, 25.02], [-4.91, 5.46, 25.79], [-4.95, 0.63, 26.07], [-6.95, 7.3, 26.92], [-7.04, 2.16, 27.19], [-4.89, 10.1, 27.71], [-4.9, 4.35, 28.18], [-6.79, 11.01, 29.34], [-6.92, 6.12, 29.24], [-4.95, 7.73, 30.21], [-3.0, 2.22, 6.9], [-1.01, 0.53, 7.78], [-1.0, 5.28, 7.72], [-2.99, 10.08, 8.9], [-3.0, 4.04, 8.97], [-1.0, 7.88, 9.88], [-1.0, 1.49, 10.15], [-3.0, 6.42, 10.99], [-3.0, 11.21, 11.23], [-1.0, 9.39, 12.05], [-2.99, 3.57, 13.01], [-1.0, 5.38, 13.79], [-1.0, 0.63, 14.0], [-2.99, 7.3, 14.89], [-2.99, 2.0, 15.17], [-1.0, 9.64, 15.89], [-1.0, 4.33, 16.17], [-2.99, 11.0, 17.06], [-2.99, 6.26, 17.27], [-1.0, 8.07, 18.05], [-2.99, 2.25, 19.01], [-1.0, 0.44, 19.78], [-1.0, 5.18, 20.0], [-2.99, 10.15, 20.89], [-2.99, 3.82, 21.17], [-1.0, 7.81, 21.89], [-1.0, 1.49, 22.17], [-2.99, 6.45, 23.06], [-2.99, 11.2, 23.27], [-1.0, 9.39, 24.05], [-2.98, 3.59, 24.99], [-0.93, 5.45, 25.77], [-0.96, 0.68, 25.98], [-2.92, 7.31, 26.9], [-2.85, 2.1, 27.16], [-0.96, 9.86, 27.84], [-0.91, 4.25, 28.09], [-2.93, 11.06, 29.16], [-2.93, 6.24, 29.27], [-0.92, 8.18, 29.94], [-10.98, 2.22, 6.9], [-8.99, 0.53, 7.78], [-8.99, 5.28, 7.72], [-10.98, 10.08, 8.9], [-10.98, 4.04, 8.97], [-8.99, 7.88, 9.88], [-8.98, 1.49, 10.15], [-10.98, 6.42, 10.99], [-10.98, 11.21, 11.23], [-8.98, 9.39, 12.05], [-10.98, 3.57, 13.01], [-8.98, 5.38, 13.79], [-8.98, 0.63, 14.0], [-10.98, 7.3, 14.89], [-10.98, 2.0, 15.17], [-8.98, 9.64, 15.89], [-8.98, 4.33, 16.17], [-10.98, 11.0, 17.06], [-10.98, 6.26, 17.27], [-8.98, 8.07, 18.05], [-10.98, 2.25, 19.01], [-8.98, 0.44, 19.78], [-8.98, 5.18, 20.0], [-10.98, 10.15, 20.89], [-10.98, 3.82, 21.17], [-8.98, 7.81, 21.89], [-8.98, 1.49, 22.17], [-10.98, 6.45, 23.06], [-10.98, 11.2, 23.27], [-8.98, 9.39, 24.05], [-10.91, 3.61, 24.93], [-8.93, 5.48, 25.79], [-8.9, 0.63, 26.1], [-10.93, 7.27, 26.91], [-10.92, 2.14, 27.09], [-8.91, 9.7, 28.11], [-8.99, 4.25, 28.11], [-10.99, 11.17, 29.21], [-11.02, 6.31, 29.37], [-8.97, 7.94, 30.06], [-8.63, 2.49, 54.54], [-10.48, 6.79, 54.52], [-6.71, 3.93, 54.52], [-8.63, 5.32, 52.98], [-11.62, 2.43, 52.8], [-7.04, 6.88, 51.2], [-10.21, 3.78, 51.19], [-5.63, 5.33, 49.76], [-8.62, 8.24, 49.78], [-7.25, 3.99, 48.34], [-10.0, 6.68, 48.33], [-11.61, 2.43, 46.68], [-8.62, 5.34, 46.68], [-10.0, 3.99, 45.02], [-7.25, 6.68, 45.02], [-8.62, 2.43, 43.58], [-11.62, 5.33, 43.6], [-10.24, 6.9, 42.16], [-7.0, 3.77, 42.16], [-8.62, 5.34, 40.5], [-11.61, 2.43, 40.5], [-7.0, 6.9, 38.84], [-10.24, 3.77, 38.84], [-5.63, 5.33, 37.4], [-8.62, 8.24, 37.42], [-7.18, 3.92, 35.99], [-10.02, 6.67, 35.99], [-11.61, 2.42, 34.05], [-8.58, 5.29, 34.42], [-9.72, 3.93, 32.59], [-7.36, 6.78, 32.87], [-11.52, 5.52, 32.19], [-8.63, 8.31, 54.54], [-10.48, 0.97, 54.52], [-6.71, 9.74, 54.52], [-8.63, 11.14, 52.98], [-11.62, 8.24, 52.8], [-7.04, 1.07, 51.2], [-10.21, 9.6, 51.19], [-5.63, 11.15, 49.76], [-8.62, 2.43, 49.78], [-7.25, 9.81, 48.34], [-10.0, 0.86, 48.33], [-11.61, 8.25, 46.68], [-8.62, 11.15, 46.68], [-10.0, 9.81, 45.02], [-7.25, 0.86, 45.02], [-8.62, 8.24, 43.58], [-11.62, 11.15, 43.6], [-10.24, 1.08, 42.16], [-7.0, 9.59, 42.16], [-8.62, 11.16, 40.5], [-11.61, 8.24, 40.5], [-7.0, 1.09, 38.84], [-10.24, 9.58, 38.84], [-5.63, 11.15, 37.4], [-8.62, 2.43, 37.42], [-7.24, 9.83, 36.01], [-10.08, 0.95, 35.99], [-11.57, 8.29, 34.24], [-8.65, 11.23, 34.43], [-9.75, 9.74, 32.76], [-7.49, 1.0, 32.7], [-11.52, 11.05, 31.54], [-2.64, 2.49, 54.54], [-4.49, 6.79, 54.52], [-0.72, 3.93, 54.52], [-2.64, 5.32, 52.98], [-5.63, 2.43, 52.8], [-1.05, 6.88, 51.2], [-4.22, 3.78, 51.19], [-11.61, 5.33, 49.76], [-2.63, 8.24, 49.78], [-1.26, 3.99, 48.34], [-4.01, 6.68, 48.33], [-5.63, 2.43, 46.68], [-2.63, 5.34, 46.68], [-4.01, 3.99, 45.02], [-1.26, 6.68, 45.02], [-2.63, 2.43, 43.58], [-5.63, 5.33, 43.6], [-4.25, 6.9, 42.16], [-1.02, 3.77, 42.16], [-2.63, 5.34, 40.5], [-5.63, 2.43, 40.5], [-1.01, 6.9, 38.84], [-4.25, 3.77, 38.84], [-11.61, 5.33, 37.4], [-2.63, 8.24, 37.42], [-1.18, 3.91, 35.95], [-4.02, 6.67, 36.0], [-5.6, 2.43, 34.13], [-2.63, 5.27, 34.4], [-3.83, 3.97, 32.6], [-1.52, 6.84, 32.77], [-5.13, 6.0, 31.91], [-2.64, 8.31, 54.54], [-4.49, 0.97, 54.52], [-0.72, 9.74, 54.52], [-2.64, 11.14, 52.98], [-5.63, 8.24, 52.8], [-1.05, 1.07, 51.2], [-4.22, 9.6, 51.19], [-11.61, 11.15, 49.76], [-2.63, 2.43, 49.78], [-1.26, 9.81, 48.34], [-4.01, 0.86, 48.33], [-5.63, 8.25, 46.68], [-2.63, 11.15, 46.68], [-4.01, 9.81, 45.02], [-1.26, 0.86, 45.02], [-2.63, 8.24, 43.58], [-5.63, 11.15, 43.6], [-4.25, 1.08, 42.16], [-1.02, 9.59, 42.16], [-2.63, 11.16, 40.5], [-5.63, 8.24, 40.5], [-1.01, 1.09, 38.84], [-4.25, 9.58, 38.84], [-11.61, 11.15, 37.4], [-2.63, 2.43, 37.42], [-1.27, 9.83, 35.94], [-4.03, 0.9, 35.93], [-5.54, 8.36, 34.3], [-2.63, 11.2, 34.27], [-3.92, 9.81, 32.59], [-1.36, 0.89, 32.5], [-5.99, 10.92, 31.63]], "relaxed_positions_A": [[-6.99, 2.22, 6.9], [-5.0, 0.53, 7.78], [-5.0, 5.28, 7.72], [-6.99, 10.08, 8.9], [-6.99, 4.04, 8.97], [-4.99, 7.88, 9.88], [-4.99, 1.49, 10.15], [-6.99, 6.42, 10.99], [-6.99, 11.21, 11.23], [-4.99, 9.39, 12.05], [-6.99, 3.57, 13.01], [-4.99, 5.38, 13.79], [-4.99, 0.63, 14.0], [-6.99, 7.3, 14.89], [-6.99, 2.0, 15.17], [-4.99, 9.64, 15.89], [-4.99, 4.33, 16.17], [-6.99, 11.0, 17.06], [-6.99, 6.26, 17.27], [-4.99, 8.07, 18.05], [-6.99, 2.25, 19.01], [-4.99, 0.44, 19.78], [-4.99, 5.18, 20.0], [-6.99, 10.15, 20.89], [-6.99, 3.82, 21.17], [-4.99, 7.81, 21.89], [-4.99, 1.49, 22.17], [-6.99, 6.45, 23.06], [-6.99, 11.2, 23.27], [-4.99, 9.39, 24.05], [-6.88, 3.57, 25.02], [-4.91, 5.46, 25.81], [-4.97, 0.61, 26.06], [-6.96, 7.26, 26.91], [-7.03, 2.15, 27.19], [-4.89, 10.1, 27.73], [-4.88, 4.34, 28.18], [-6.78, 10.98, 29.39], [-6.92, 6.13, 29.26], [-4.94, 7.73, 30.19], [-3.0, 2.22, 6.9], [-1.01, 0.53, 7.78], [-1.0, 5.28, 7.72], [-2.99, 10.08, 8.9], [-3.0, 4.04, 8.97], [-1.0, 7.88, 9.88], [-1.0, 1.49, 10.15], [-3.0, 6.42, 10.99], [-3.0, 11.21, 11.23], [-1.0, 9.39, 12.05], [-2.99, 3.57, 13.01], [-1.0, 5.38, 13.79], [-1.0, 0.63, 14.0], [-2.99, 7.3, 14.89], [-2.99, 2.0, 15.17], [-1.0, 9.64, 15.89], [-1.0, 4.33, 16.17], [-2.99, 11.0, 17.06], [-2.99, 6.26, 17.27], [-1.0, 8.07, 18.05], [-2.99, 2.25, 19.01], [-1.0, 0.44, 19.78], [-1.0, 5.18, 20.0], [-2.99, 10.15, 20.89], [-2.99, 3.82, 21.17], [-1.0, 7.81, 21.89], [-1.0, 1.49, 22.17], [-2.99, 6.45, 23.06], [-2.99, 11.2, 23.27], [-1.0, 9.39, 24.05], [-3.0, 3.56, 24.98], [-0.94, 5.41, 25.77], [-0.97, 0.67, 25.96], [-2.89, 7.27, 26.88], [-2.86, 2.11, 27.16], [-0.93, 9.89, 27.81], [-0.92, 4.19, 28.08], [-2.91, 11.05, 29.15], [-2.91, 6.27, 29.3], [-0.91, 8.22, 29.93], [-10.98, 2.22, 6.9], [-8.99, 0.53, 7.78], [-8.99, 5.28, 7.72], [-10.98, 10.08, 8.9], [-10.98, 4.04, 8.97], [-8.99, 7.88, 9.88], [-8.98, 1.49, 10.15], [-10.98, 6.42, 10.99], [-10.98, 11.21, 11.23], [-8.98, 9.39, 12.05], [-10.98, 3.57, 13.01], [-8.98, 5.38, 13.79], [-8.98, 0.63, 14.0], [-10.98, 7.3, 14.89], [-10.98, 2.0, 15.17], [-8.98, 9.64, 15.89], [-8.98, 4.33, 16.17], [-10.98, 11.0, 17.06], [-10.98, 6.26, 17.27], [-8.98, 8.07, 18.05], [-10.98, 2.25, 19.01], [-8.98, 0.44, 19.78], [-8.98, 5.18, 20.0], [-10.98, 10.15, 20.89], [-10.98, 3.82, 21.17], [-8.98, 7.81, 21.89], [-8.98, 1.49, 22.17], [-10.98, 6.45, 23.06], [-10.98, 11.2, 23.27], [-8.98, 9.39, 24.05], [-10.9, 3.57, 24.9], [-8.93, 5.43, 25.79], [-8.88, 0.61, 26.08], [-10.92, 7.25, 26.86], [-10.92, 2.12, 27.08], [-8.89, 9.74, 28.08], [-8.98, 4.2, 28.1], [-10.98, 11.17, 29.2], [-11.01, 6.38, 29.35], [-8.95, 7.96, 30.05], [-8.65, 2.51, 54.5], [-10.5, 6.81, 54.49], [-6.72, 3.95, 54.49], [-8.64, 5.34, 52.95], [-11.63, 2.45, 52.77], [-7.06, 6.91, 51.17], [-10.22, 3.8, 51.16], [-5.64, 5.36, 49.73], [-8.64, 8.26, 49.74], [-7.26, 4.01, 48.3], [-10.01, 6.7, 48.3], [-11.63, 2.45, 46.64], [-8.64, 5.36, 46.65], [-10.01, 4.02, 44.99], [-7.26, 6.7, 44.99], [-8.64, 2.45, 43.55], [-11.63, 5.36, 43.56], [-10.26, 6.92, 42.12], [-7.02, 3.79, 42.12], [-8.64, 5.36, 40.47], [-11.63, 2.45, 40.47], [-7.02, 6.93, 38.81], [-10.26, 3.79, 38.81], [-5.64, 5.36, 37.37], [-8.64, 8.26, 37.39], [-7.19, 3.94, 35.97], [-10.01, 6.66, 35.98], [-11.62, 2.43, 34.06], [-8.59, 5.3, 34.39], [-9.74, 3.94, 32.54], [-7.39, 6.84, 32.86], [-11.56, 5.51, 32.26], [-8.65, 8.33, 54.5], [-10.5, 0.99, 54.49], [-6.72, 9.77, 54.49], [-8.64, 11.16, 52.95], [-11.63, 8.26, 52.77], [-7.06, 1.09, 51.17], [-10.22, 9.62, 51.16], [-5.64, 11.17, 49.73], [-8.64, 2.45, 49.74], [-7.26, 9.83, 48.3], [-10.01, 0.88, 48.3], [-11.63, 8.27, 46.64], [-8.64, 11.18, 46.65], [-10.01, 9.83, 44.99], [-7.26, 0.88, 44.99], [-8.64, 8.26, 43.55], [-11.63, 11.17, 43.56], [-10.26, 1.11, 42.12], [-7.02, 9.61, 42.12], [-8.64, 11.18, 40.47], [-11.63, 8.27, 40.47], [-7.02, 1.11, 38.81], [-10.26, 9.61, 38.81], [-5.64, 11.17, 37.37], [-8.64, 2.45, 37.39], [-7.25, 9.85, 35.98], [-10.09, 0.96, 35.96], [-11.58, 8.29, 34.31], [-8.66, 11.24, 34.4], [-9.83, 9.77, 32.76], [-7.49, 1.01, 32.66], [-11.55, 11.09, 31.52], [-2.66, 2.51, 54.5], [-4.51, 6.81, 54.49], [-0.74, 3.95, 54.49], [-2.66, 5.34, 52.95], [-5.65, 2.45, 52.77], [-1.07, 6.91, 51.17], [-4.24, 3.8, 51.16], [-11.63, 5.36, 49.73], [-2.65, 8.26, 49.74], [-1.28, 4.01, 48.3], [-4.03, 6.7, 48.3], [-5.64, 2.45, 46.64], [-2.65, 5.36, 46.65], [-4.02, 4.02, 44.99], [-1.28, 6.7, 44.99], [-2.65, 2.45, 43.55], [-5.64, 5.36, 43.56], [-4.27, 6.92, 42.12], [-1.03, 3.79, 42.12], [-2.65, 5.36, 40.47], [-5.64, 2.45, 40.47], [-1.03, 6.93, 38.81], [-4.27, 3.79, 38.81], [-11.63, 5.36, 37.37], [-2.65, 8.26, 37.39], [-1.21, 3.94, 35.92], [-4.03, 6.68, 35.99], [-5.61, 2.45, 34.14], [-2.67, 5.27, 34.37], [-3.9, 3.99, 32.54], [-1.53, 6.86, 32.78], [-5.22, 6.02, 31.93], [-2.66, 8.33, 54.5], [-4.51, 0.99, 54.49], [-0.74, 9.77, 54.49], [-2.66, 11.16, 52.95], [-5.65, 8.26, 52.77], [-1.07, 1.09, 51.17], [-4.24, 9.62, 51.16], [-11.63, 11.17, 49.73], [-2.65, 2.45, 49.74], [-1.28, 9.83, 48.3], [-4.03, 0.88, 48.3], [-5.64, 8.27, 46.64], [-2.65, 11.18, 46.65], [-4.02, 9.83, 44.99], [-1.28, 0.88, 44.99], [-2.65, 8.26, 43.55], [-5.64, 11.17, 43.56], [-4.27, 1.11, 42.12], [-1.03, 9.61, 42.12], [-2.65, 11.18, 40.47], [-5.64, 8.27, 40.47], [-1.03, 1.11, 38.81], [-4.27, 9.61, 38.81], [-11.63, 11.17, 37.37], [-2.65, 2.45, 37.39], [-1.29, 9.86, 35.93], [-4.04, 0.92, 35.91], [-5.52, 8.38, 34.32], [-2.62, 11.24, 34.26], [-3.91, 9.82, 32.59], [-1.37, 0.93, 32.45], [-5.96, 10.94, 31.7]], "largest_force_eV_per_A": 0.019}, "notes_on_the_results": {"known_limit": "Our DFT code often warns that a k-mesh, which is shifted off Γ, lacks the crystal's symmetry. For 107 bulk crystals with that warning, the HSE06 gaps were within 0.1 eV of VASP's. Its effect on the slabs is untested. ", "warnings": ["Cu₂HgSiTe₄'s bare levels, and so the dipole, are those of its partly filled plane, and may be far from a real surface's. So may the line-up, where the crystals hardly bond.", "Alone, the slab of Cu₂HgSiTe₄ has rearranged, moving an atom of Cu by 1.4 Å. Its bare levels are that slab's, and the work is measured against it."]}, "run_times": ["structure search with the learned potential PET-MAD and D3 (248 atoms): 600 s on 16 vCPUs (AMD EPYC).", "r²SCAN+rVV10 potentials and edges of a bulk crystal in our DFT code, 2 runs (8 to 20 atoms): 10 to 27 s each on 16 vCPUs (AMD EPYC).", "HSE06 band edges of a bulk crystal in our DFT code, 2 runs (8 to 20 atoms): 24 to 43 s each on 16 vCPUs (AMD EPYC).", "r²SCAN+rVV10 relaxation of a slab in our DFT code (248 atoms): 1,358 s on 60 vCPUs (Intel Xeon).", "r²SCAN+rVV10 single point of a slab in our DFT code (248 atoms): 588 s on 60 vCPUs (Intel Xeon).", "r²SCAN+rVV10 relaxation of a slab in our DFT code, 2 runs (120 to 128 atoms): 467 to 519 s each on 16 vCPUs (Intel Xeon).", "r²SCAN+rVV10 single point of a slab in our DFT code, 2 runs (120 to 128 atoms): 120 to 209 s each on 16 vCPUs (AMD EPYC, Intel Xeon).", "r²SCAN+rVV10 relaxation of a slab in our DFT code, with no result as it stopped with an error, 2 runs: 535 to 548 s each on 16 vCPUs (Intel Xeon).", "r²SCAN+rVV10 single point of a slab in our DFT code, with no result as it stopped with an error, 2 runs: 451 to 661 s each on 16 vCPUs (AMD EPYC, Intel Xeon)."]}